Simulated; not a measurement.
{"series": "Adsorption of the fluoromethanes on Mo(110), with half a layer of O in threefold hollows (2×1)", "what_changes": "the number of F", "about": "These values are gathered from the members' own records, and the series may have further members that aren't given here. A pair of members is compared in the methods that have both. The methods disagree on it if two put it in opposite orders, each by more than any stated margin, and it's otherwise too close to tell if one is within that margin. Signs are counted likewise. A percentage is null where the mean size is within the margin. Agreement between methods doesn't show that they're right.", "quantities": [{"quantity": "adsorption energy, in eV", "methods_and_checks": ["Plane-wave PAW DFT, with one adsorbate in a periodic slab's cell. A learned potential proposed the poses, r²SCAN+rVV10 relaxed the best, and the other functionals took its lowest structure, which they relaxed again on metals and left as it was elsewhere, so another form may be lower in them. Each value is for the lowest structure found in which the adsorbate stays whole, counted from the clean slab and the free adsorbate, and is negative for binding. A member that reacted in every start, or in effect in its lowest structure, is missing. Reactions weren't searched for and no barrier was calculated, so a member with no remark on a lower product may be only metastable too. Members can also differ in their cell, as each one's coverage shows, and unlike surfaces in their slab's thickness and in how fully they're ended."], "members": [{"member": "CH4", "note": "0.9 per nm²; no bond to the surface; its class is unchecked against measurements", "r²SCAN+rVV10": -0.21, "rev-vdW-DF2": -0.16, "vdW-DF2": -0.17}, {"member": "CHF3", "note": "0.9 per nm²; no bond to the surface; its class is unchecked against measurements", "r²SCAN+rVV10": -0.37, "rev-vdW-DF2": -0.26, "vdW-DF2": -0.29}, {"member": "CF4", "note": "0.9 per nm²; no bond to the surface; its class is unchecked against measurements", "r²SCAN+rVV10": -0.27, "rev-vdW-DF2": -0.18, "vdW-DF2": -0.21}], "agreement": {"margin": 0.05, "all methods": {"on_each_member's_sign": {"agree": 3, "disagree": 0}, "on_each_pair's_order": {"agree": 2, "disagree": 0, "too_close_to_tell": 1}}, "rev-vdW-DF2 against r²SCAN+rVV10": {"on_each_member's_sign": {"agree": 3, "disagree": 0}, "on_each_pair's_order": {"agree": 2, "disagree": 0, "too_close_to_tell": 1}, "mean_difference": 0.0833, "mean_absolute_difference_as_percent_of_the_mean_size": 29.4, "mean_absolute_difference_in_changes_between_members_as_percent_of_their_mean_size": 37.5}, "vdW-DF2 against r²SCAN+rVV10": {"on_each_member's_sign": {"agree": 3, "disagree": 0}, "on_each_pair's_order": {"agree": 2, "disagree": 0, "too_close_to_tell": 1}, "mean_difference": 0.06, "mean_absolute_difference_as_percent_of_the_mean_size": 21.2, "mean_absolute_difference_in_changes_between_members_as_percent_of_their_mean_size": 25.0}}}]}